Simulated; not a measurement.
{"property": "nucleation of a metal on a surface: a small cluster, flat against heaped", "metal": "W", "atoms": 3, "substrate": "hydroxylated monoclinic HfO₂(-111), with 2.3 terminal OH and 2.3 bridging OH per nm²", "series": ["W clusters on hydroxylated monoclinic HfO₂(-111), with 2.3 terminal OH and 2.3 bridging OH per nm², by the number of atoms", "Clusters of 3 atoms on hydroxylated monoclinic HfO₂(-111), with 2.3 terminal OH and 2.3 bridging OH per nm², by the metal", "Clusters of 3 W atoms, by the substrate"], "slab": "The slab was cut from the bulk crystal, with 3 trilayers, of which the lowest is held. Water was split on it, at places that were sought with the learned potential PET-MAD and ranked in r²SCAN+rVV10. Its back has the same ending, which is held too. Its cell has 126 atoms. A terminal OH can lean over to bridge two Hf at almost no change of energy, so an adsorbate can move it. On the like face of ZrO₂ every OH is bridging.", "method": "Plane-wave PAW DFT, with a dipole correction, a 2×2 k-mesh and 0.03 eV of Gaussian smearing, from which the energies are extrapolated to none. r²SCAN+rVV10 (cutoff 570 eV) chose the structures. PBEsol (510 eV) and rev-vdW-DF2 (510 eV) relaxed those again wherever they give a value, with no wider search. All are on r²SCAN+rVV10's lattice. In the DFT code each final energy had a search for lower electronic states with collinear spins, which doesn't try every magnetic order. There is no spin–orbit, zero-point or thermal term, and no vibrations were calculated. The free atom is in each method's lowest state, which needn't be the real atom's.", "search": "The learned potentials PET-MAD-S v1.6.0 and PET-OMat-S v1.0.0 (with D3) and a third one relaxed 390 random, grown and altered starts, and any that split or came within 4.3 Å of its periodic image was dropped. r²SCAN+rVV10 at 450 eV on a 1×1 k-mesh shifted off Γ began to relax 22 of their low structures, and went on with 9, of which 5 had the full settings. A potential also chose some of the relaxations' steps, but every structure here ends on DFT's own forces (at most 0.06 eV/Å, or 0.08 in the other relaxed methods).", "definitions": "A cluster is heaped if an atom sits on top of others, or stands over 1.2 Å above one and clearly further from the slab, so an upright one counts. Any other is called flat, and can be tilted, puckered or even three-dimensional. Either may be a saddle. One under which a bond of the slab has parted counts apart, as reacted. Reactions, alloying and defects weren't searched for. But for their difference, the energies are of the lower of flat and heaped, and a positive binding is a gain.", "known_errors": "This method missed our own marks against measurements. In r²SCAN+rVV10, dimers' binding on metals had a median error of 47% (0.09 eV; always guessing the measured median gives 34%), too strong in 6 of 14, with the right sign in 10 of 11 changes over 0.1 eV. Lone atoms' binding, nearly all on metals, had a median error of 26% (0.53 eV; always guessing the measured median gives 15%), too strong in 21 of 26, with the right sign in 48 of 62 changes over 0.1 eV. Whether the flat cluster of six is the lower gave the observed wetting in 50 of 59 pairs, and wrongly said 'wets' in 9 and 'does not wet' in 0, while guessing that metals alone are wetted gets 50. No nitride, silica or passivated face was among these. A search of twice the effort from another seed, on 25 random pairs of this sort, ended over 0.1 eV lower for 8 of 129 structures and as much higher for 1 (by at most 1.2 eV, or 11% of that one's binding against free atoms). It found 6 forms that the first hadn't, and missed 3. With a denser mesh (and a metal one layer thicker) or a wider sheet, the binding per atom of 12 clusters of four against free atoms moved by at most 0.09 eV (2%). Heaped less flat moved by at most 0.11 eV (10% of its mean size), but for one case whose new search missed the lowest heap, by 2.0 eV.", "doubts": ["Some of these results are doubtful; see the notes after them."], "energies_eV": {"heaped less flat, for the whole cluster (positive if flat is lower)": {"r²SCAN+rVV10": 0.76, "rev-vdW-DF2": 0.6}, "binding per atom, against lone adatoms": {"r²SCAN+rVV10": 2.02, "rev-vdW-DF2": 2.27}, "binding of the last atom, against a lone adatom": {"r²SCAN+rVV10": 3.43, "rev-vdW-DF2": 3.86}, "energy per atom over the bulk metal": {"r²SCAN+rVV10": 3.96, "rev-vdW-DF2": 3.77}, "binding per atom, against free atoms": {"r²SCAN+rVV10": 4.39, "rev-vdW-DF2": 4.96}}, "agreement_on_the_sign": {"heaped less flat, for the whole cluster (positive if flat is lower)": "all 2 methods agree", "binding per atom, against lone adatoms": "all 2 methods agree"}, "changes_of_form": ["In PBEsol the flat cluster reacted with the surface."], "reacted_over_the_lowest_intact_in_r²SCAN+rVV10_eV": -0.31, "structures_in_r²SCAN+rVV10": {"surface_cell_ang": [[11.87, 0.0], [-4.94, 11.03]], "flat": {"shape": "planar", "raised_atoms": 0, "distances_between_neighbours_ang": [2.27, 2.29, 2.54], "each_atom's_nearest_in_the_slab_ang": ["O 2.21", "O 2.12", "O 2.06, O 2.17"], "heights_over_the_clean_slab's_highest_atom_but_H_ang": [0.87, 1.11, 0.45], "largest_move_of_a_slab_atom_but_H_ang": 0.53, "bader_charge_e": 0.58, "atoms'_Hirshfeld_moments_muB": [0.8, -0.5, -0.2], "moment_of_the_cell_muB": 0.0, "highest_filled_and_lowest_empty_level_on_the_mesh_from_the_vacuum_eV": [-3.77, -2.95], "binding_within_the_cluster_lifted_off_and_frozen_eV": 7.79, "binding_of_that_frozen_cluster_to_the_slab_eV": 5.38, "distance_to_its_periodic_image_ang": 9.8, "atoms_from_its_middle_ang": ["W 0.55 -1.31 0.06", "W 0.77 0.96 0.30", "W -1.32 0.35 -0.36"], "nearest_slab_atoms_ang": ["O -1.35 0.49 -2.42", "O 1.58 1.79 -1.46", "O -3.45 0.52 -0.72", "O 1.90 -2.89 -0.68", "H 2.09 2.66 -1.13", "H 2.76 -2.91 -0.22", "H -4.05 1.06 -0.18", "O 1.13 -0.97 -2.81", "Hf -0.88 -1.63 -2.61", "Hf -0.39 2.47 -2.34", "Hf -3.42 0.91 -2.87"]}, "heaped": {"shape": "planar", "raised_atoms": 1, "distances_between_neighbours_ang": [2.22, 2.4, 2.67], "each_atom's_nearest_in_the_slab_ang": ["O 2.12", "H 3.30", "O 2.09, O 2.22, O 2.33"], "heights_over_the_clean_slab's_highest_atom_but_H_ang": [0.82, 2.16, 0.25], "largest_move_of_a_slab_atom_but_H_ang": 0.57, "bader_charge_e": 0.67, "atoms'_Hirshfeld_moments_muB": [-0.9, 0.9, 0.0], "moment_of_the_cell_muB": 0.0, "highest_filled_and_lowest_empty_level_on_the_mesh_from_the_vacuum_eV": [-3.57, -2.7], "binding_within_the_cluster_lifted_off_and_frozen_eV": 7.41, "binding_of_that_frozen_cluster_to_the_slab_eV": 5.01, "distance_to_its_periodic_image_ang": 9.5, "atoms_from_its_middle_ang": ["W -0.42 1.34 -0.25", "W -0.48 -0.43 1.08", "W 0.90 -0.90 -0.83"], "nearest_slab_atoms_ang": ["O 2.99 -1.03 -0.89", "O -2.06 2.52 -0.89", "O -0.74 -1.29 -2.27", "O 1.60 -1.47 -2.98", "O 0.01 2.59 -2.34", "Hf 0.48 0.56 -2.92", "H -2.89 2.46 -0.42", "H 3.58 -0.85 -0.16", "Hf 0.29 -3.09 -2.69", "H -3.04 0.07 -0.94", "H 2.48 -3.49 -0.97", "O 2.51 1.01 -2.96", "O 2.05 -3.93 -1.71"]}, "reacted": {"shape": "planar", "distances_between_neighbours_ang": [2.24, 2.42, 2.53], "each_atom's_nearest_in_the_slab_ang": ["O 2.10", "O 2.20", "O 2.11, O 2.15"], "heights_over_the_clean_slab's_highest_atom_but_H_ang": [0.86, 0.86, 0.47], "slab_bonds_parted": {"Hf–O": 1}, "largest_move_of_a_slab_atom_but_H_ang": 3.07, "bader_charge_e": 0.63, "atoms'_Hirshfeld_moments_muB": [0.1, 0.4, 1.1], "moment_of_the_cell_muB": 2.0, "highest_filled_and_lowest_empty_level_on_the_mesh_from_the_vacuum_eV": [-3.66, -2.92], "distance_to_its_periodic_image_ang": 9.7, "atoms_from_its_middle_ang": ["W -0.86 -0.98 0.13", "W 1.31 -0.39 0.13", "W -0.45 1.37 -0.26"], "nearest_slab_atoms_ang": ["O -1.05 -1.88 -1.76", "O -0.11 1.92 -2.27", "O -0.04 3.49 -0.35", "O 3.09 -1.45 -0.62", "H -3.18 -0.05 -0.93", "Hf 0.34 -0.19 -2.49", "H 3.91 -1.53 -0.12", "H -0.14 4.15 0.34", "O 2.35 0.43 -2.69", "Hf -2.16 2.25 -2.78", "O -3.77 -0.73 -1.34", "O 1.43 -2.04 -2.71"]}}, "lone_adatom": {"binding_against_the_free_atom_eV": {"r²SCAN+rVV10": 2.37, "PBEsol": 2.89, "rev-vdW-DF2": 2.69}, "in_r²SCAN+rVV10": {"each_atom's_nearest_in_the_slab_ang": ["O 2.07, O 2.08, O 2.20"], "heights_over_the_clean_slab's_highest_atom_but_H_ang": [0.13], "largest_move_of_a_slab_atom_but_H_ang": 0.37, "bader_charge_e": 0.51, "atoms'_Hirshfeld_moments_muB": [1.7], "moment_of_the_cell_muB": 2.0, "highest_filled_and_lowest_empty_level_on_the_mesh_from_the_vacuum_eV": [-3.75, -2.5]}}, "free_atom's_unpaired_electrons": {"r²SCAN+rVV10": 6.0, "PBEsol": 6.0, "rev-vdW-DF2": 6.0, "HSE06+D3(BJ)": 6.0}, "bulk_metal_cohesive_energy_eV": {"r²SCAN+rVV10": 8.35, "PBEsol": 9.14, "rev-vdW-DF2": 8.73}, "clean_slab_in_r²SCAN+rVV10": {"band_edges_from_the_vacuum_on_a_2x2_mesh_through_Gamma_eV": [-7.01, -2.15]}, "other_runs": "Those of the lone adatom, the clean slab and the other references are in this pair's record of two atoms, and each smaller cluster's in its own.", "notes_on_the_results": {"doubts": ["With 1, 2 and 3 W a reacted structure lies lower in r²SCAN+rVV10, so the intact ones that the energies use are only metastable.", "The program questioned the state or energy of the flat cluster of 2 in HSE06+D3(BJ) (dispersion_reference_change)."]}, "run_times": ["relaxations with a learned potential, and not DFT, 4 runs (129 atoms): 1 to 14 s each on one shared H100.", "search for a cluster's structures on the learned potential PET-MAD-S v1.6.0 (129 atoms): 1,489 s on 8 vCPUs (AMD EPYC).", "search for a cluster's structures on the learned potential PET-OMat-S v1.0.0 (129 atoms): 1,496 s on 8 vCPUs (AMD EPYC).", "r²SCAN+rVV10 points of a first look at a cluster, in the DFT code, 7 runs (129 atoms): 1,036 to 2,592 s each on 8 vCPUs (AMD EPYC 9755, Intel Xeon).", "r²SCAN+rVV10 points of a first look at a cluster (first steps chosen on PET-OMat-S v1.0.0, corrected to them), in the DFT code, 2 runs (129 atoms): 1,857 to 3,116 s each on 8 vCPUs (AMD EPYC 9755).", "r²SCAN+rVV10 points of a first look at a cluster (first steps chosen on PET-MAD-S v1.6.0, corrected to them), in the DFT code, 3 runs (129 atoms): 1,890 to 2,528 s each on 8 vCPUs (AMD EPYC 9755, Intel Xeon).", "r²SCAN+rVV10 points of a first look at a cluster (first steps chosen on PET-OMat-S v1.0.0, corrected to them), in the DFT code, 4 runs (129 atoms): 556 to 1,140 s each on 16 vCPUs (Intel Xeon, Intel Xeon 6975P-C).", "r²SCAN+rVV10 points of a first look at a cluster, in the DFT code, 6 runs (129 atoms): 309 to 2,175 s each on 16 vCPUs (AMD EPYC, AMD EPYC 9755, Intel Xeon).", "r²SCAN+rVV10 points that relax a cluster (first steps chosen on PET-MAD-S v1.6.0, corrected to them), in the DFT code, 2 runs (129 atoms): 1,521 to 2,881 s each on 8 vCPUs (Intel Xeon).", "r²SCAN+rVV10 points that relax a cluster, in the DFT code, 6 runs (129 atoms): 397 to 4,575 s each on 8 vCPUs (AMD EPYC, AMD EPYC 9755, Intel Xeon).", "r²SCAN+rVV10 points that relax a cluster (first steps chosen on PET-OMat-S v1.0.0, corrected to them), in the DFT code (129 atoms): 1,198 s on 8 vCPUs (AMD EPYC).", "r²SCAN+rVV10 points that relax a cluster, with the search for lower states, in the DFT code, 4 runs (129 atoms): 1,506 to 4,748 s each on 16 vCPUs (AMD EPYC, Intel Xeon, Intel Xeon 6975P-C).", "r²SCAN+rVV10 points that relax a cluster, with the search for lower states (first steps chosen on PET-MAD-S v1.6.0, corrected to them), in the DFT code (129 atoms): 3,337 s on 16 vCPUs (AMD EPYC 9755).", "PBEsol points that relax a cluster, with the search for lower states, in the DFT code, 2 runs (129 atoms): 1,148 to 3,125 s each on 16 vCPUs (AMD EPYC).", "rev-vdW-DF2 points that relax a cluster, with the search for lower states, in the DFT code (129 atoms): 2,119 s on 16 vCPUs (Intel Xeon).", "r²SCAN+rVV10 single points of a cluster lifted off its slab, with the search for lower states, in the DFT code, 2 runs (3 atoms): 503 to 764 s each on 8 vCPUs (Intel Xeon).", "PBEsol points that relax a cluster, with the search for lower states (first steps chosen on PET-MAD-S v1.6.0, corrected to them), in the DFT code (129 atoms): 1,029 s on 16 vCPUs (AMD EPYC).", "rev-vdW-DF2 points that relax a cluster, with the search for lower states (first steps chosen on PET-MAD-S v1.6.0, corrected to them), in the DFT code (129 atoms): 4,472 s on 16 vCPUs (Intel Xeon)."]}